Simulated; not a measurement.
{"what": "One Ne atom of 25 eV hits fluorinated monoclinic HfO₂(-111), with 18.3 F per nm², along the normal, as an ion from a plasma would", "aimed_at": "a point 0.1 Å from the highest Hf atom", "series": "Other records change one of the energy, the projectile, the angle, the aim and the surface.", "method": "Born–Oppenheimer dynamics on r²SCAN forces from plane-wave PAW DFT in VASP, at a cutoff of 400 eV, with the PAW files F_GW_new, Hf_sv_GW, O_GW_new and Ne_GW, the Γ point, Gaussian smearing of 0.08 eV and no dipole correction. Our script moved the atoms by velocity Verlet, with a varying time step. The slab was relaxed in r²SCAN, to forces of 0.04 eV/Å, and starts at rest, with no thermal or zero-point motion. The Ne arrives as a neutral atom with 25 eV far from the surface, and stands for an ion that has been neutralised on its way in. The atoms at the slab's back are on weak springs, with friction and a mass of at least 16 daltons, so that they take up the shock as a deep solid would. Atoms over 4.6 Å to the side of the first contact have a weaker friction, which takes up what would have spread sideways, unless the projectile has touched them or they're off their sites. Spin-polarised states are tried as atoms come loose. They're also tried every 70 steps while a bond is broken. If a trial's state is lower, and the atom or group that gains the moment is loose, that gets the difference back as motion, having been pulled back by too high a state. Otherwise the difference is lost. Whatever comes clear of the slab is taken out of the cell, and its energy is corrected for the rest of its way by calculating it and the slab apart. The run ends 60 fs after the last atom had 1 eV or was on its way out, or at a limit of time or steps. It goes on for up to 510 fs after the hardest collision while a halogen, or a projectile heavier than He, is driven in and most of the energy is potential, since it may then rebound. If a bond has changed, an atom other than H is over 2 Å from its place, or the slab has gained or lost an atom, it's then relaxed with its back held, which is a sudden quench.", "surface": "The slab was cut from the bulk crystal, with 3 trilayers, of which the lowest is held. Some of the top layer's O were each exchanged for two F, at places that were sought with the learned potential PET-MAD and ranked in r²SCAN+rVV10. That layer is an oxyfluoride, with about a quarter of the F below the surface. Its back has the same ending, which is held too. The cell is Hf₃₆O₄₈F₄₈, over 131 Å², and 10.8 Å thick. Here only 45 atoms count as its back, and the rest are free.", "known_errors": "This is one trajectory, and no yield or mean. The first collision changes smoothly with the aim and the energy, but what leaves and what damage stays can change wholly with a shift of a few tenths of an Å, as a real surface's vibrations would bring. The surface is undamaged, where one under a plasma is soon disordered. The electrons stay in their ground state, so an ion's neutralisation energy and any heating of the electrons are left out. Along the part of its path that lies no more than 1 Å outside the slab, Lindhard and Scharff's formula puts the projectile's loss to them at 1.8 eV (7% of its energy), which is only a rough guide for so slow an atom, and ignores the slab's gap, which should lessen it. The usual cells' sizes and frictions were tested with the learned potential NEP89 and a ZBL repulsion, on 780 impacts of Ar at 25 to 75 eV on 13 surfaces, against cells of about 800 to 1,500 atoms, which for the amorphous ones were wider but no deeper. The projectile's fate was the same in 97%, and the energy that it kept differed by a mean 0.4% of the impact's. Where either cell lost an atom off its top, both lost as many in about 70%. The counts of broken bonds differed by 28% of their mean. This sort of impact hasn't been checked against measurements.", "depths": "Depths count down from the host's top, which is the highest atom of its own elements in the slab at rest, outside any loose molecule, and are negative above that. Bonds are judged by distance.", "first_atoms_near_the_line_of_flight_in_r²SCAN": [{"atom": "F", "depth_Å": -1.78, "off_the_line_by_Å": 0.54, "bonded_to": "1 Hf", "its_shortest_bond_Å": 1.88, "Bader_charge_e": -0.63}, {"atom": "Hf", "depth_Å": 0.0, "off_the_line_by_Å": 0.1, "bonded_to": "3 O and 5 F", "its_shortest_bond_Å": 1.88, "Bader_charge_e": 2.75}, {"atom": "F", "depth_Å": 0.72, "off_the_line_by_Å": 1.97, "bonded_to": "3 Hf", "its_shortest_bond_Å": 2.18, "Bader_charge_e": -0.79}, {"atom": "O", "depth_Å": 1.71, "off_the_line_by_Å": 1.31, "bonded_to": "3 Hf", "its_shortest_bond_Å": 2.05, "Bader_charge_e": -1.29}], "the_trajectory_in_r²SCAN": {"fs": 205, "steps": 110, "the_projectile's_greatest_depth_Å": -1.74, "its_closest_approaches_Å": {"F": 1.3, "Hf": 2.35, "O": 1.87}, "what_came_clear": [{"what": "Ne", "through": "the top", "clear_after_fs": 145, "kinetic_energy_far_away_eV": 4.6, "degrees_from_the_normal": 59, "turned_by_degrees": 121, "cost_of_the_rest_of_its_way_when_taken_out_eV": 0.0}], "greatest_kinetic_energy_of_one_of_the_slab's_atoms_eV": {"O": {"in_the_trajectory": 0.92, "from_a_head-on_collision_of_two_free_atoms": 24.67}, "Hf": {"in_the_trajectory": 0.72, "from_a_head-on_collision_of_two_free_atoms": 9.13}, "F": {"in_the_trajectory": 14.5, "from_a_head-on_collision_of_two_free_atoms": 24.98}}, "where_the_energy_is_at_the_end_eV": {"the_motion_of_all_that_left": 4.6, "the_motion_of_all_that_stayed": 6.13, "potential_energy": 10.7, "taken_up_by_friction": 3.97, "lost_by_the_total's_error": -0.4}, "some_steps": {"columns": ["fs", "the projectile's depth, Å", "its kinetic energy, eV", "its nearest atom, Å", "the slab's kinetic energy, eV", "the potential energy, eV"], "rows": [[0.8, -4.5, 24.99, "F 2.77", 0.0, 0.01], [5.0, -3.85, 24.77, "F 2.14", 0.0, 0.23], [9.3, -3.2, 21.21, "F 1.55", 0.17, 3.57], [13.5, -2.72, 8.51, "F 1.30", 5.98, 10.62], [16.0, -2.55, 5.82, "F 1.49", 12.35, 6.73], [24.8, -2.22, 6.04, "Hf 2.37", 13.72, 5.26], [33.5, -1.94, 5.54, "O 2.15", 10.33, 9.17], [43.0, -1.75, 4.33, "O 1.87", 13.43, 7.26], [62.9, -1.91, 4.49, "F 2.11", 9.76, 10.47], [92.2, -2.51, 4.54, "F 2.26", 7.85, 11.73], [121.9, -3.4, 4.54, "F 2.41", 7.9, 11.18], [141.5, -4.06, 4.6, "F 3.10", 6.97, 11.61], [184.0, null, null, null, 7.99, 9.46]]}}, "the_hardest_collision": {"about": "The step with the greatest force on the projectile, before anything had left. Its potential energy counts from the slab at rest and the projectile far away, and is a single point in each method on r²SCAN's structures.", "fs": 13.5, "depth_Å": -2.72, "nearest_atom": "F", "distance_Å": 1.3, "r²SCAN_force_eV_per_Å": 42.7, "the_projectile's_kinetic_energy_eV": 8.51, "potential_energy_eV": {"r²SCAN": 10.62, "r²SCAN+rVV10": 10.55, "PBEsol": 10.14, "RPBE": 10.92}, "the_methods'_spread": "0.78 eV, which is 3% of the impact's energy", "potential_energy_in_tests_eV": {"r²SCAN with more k-points": 10.62}}, "afterwards": {"about": "The slab was relaxed in r²SCAN to forces of 0.07 eV/Å, which can leave a few tenths of an eV of strain. The lasting energy is that of this slab, and of each atom or group that was taken out, relaxed and at rest, over the untouched slab's and the free projectile's. The other methods' are single points on r²SCAN's structures.", "lasting_energy_eV (negative is downhill)": {"r²SCAN": 2.44, "r²SCAN+rVV10": 2.49, "PBEsol": 2.39, "RPBE": 1.99}, "methods_on_its_sign": "they agree", "starting_places_with_no_like_atom_within_1_Å": "4 F", "the_furthest_moves_of_over_1_Å": ["F from 0.24 0.48 1.78 to 1.16 2.00 -0.17", "F from 1.48 3.19 0.96 to 1.58 5.27 0.55", "F from 1.21 1.55 -0.72 to 1.25 0.52 -2.08", "F from 2.32 6.15 0.64 to 3.04 7.22 0.72", "F from -3.17 -2.58 1.19 to -2.86 -2.08 2.31"]}, "starting_structure": {"about": "36 atoms at and beneath the first contact, relaxed in r²SCAN. All places are in Cartesian Å, with x and y from the aim, and z from the host's top. The line of flight crosses x = y = 0 at z = 0.00.", "cell": [[11.87, 0.0, 0.0], [-4.945, 11.033, 0.0], [0.0, 0.0, 24.8]], "r²SCAN_gap_on_these_k-points_eV": 5.22, "atoms": ["F 0.24 0.48 1.78", "F 3.10 1.10 1.19", "F -3.17 -2.58 1.19", "F 1.48 3.19 0.96", "F 0.81 -4.17 0.96", "F -2.21 0.02 0.89", "F 1.67 -1.21 0.64", "F -3.94 2.47 0.64", "F -1.04 2.16 0.33", "Hf -0.09 -0.03 0.00", "O -0.93 -1.87 -0.09", "Hf -3.02 -1.43 -0.29", "Hf 3.25 2.25 -0.29", "Hf 0.15 3.62 -0.48", "Hf -0.51 -3.74 -0.48", "F 1.21 1.55 -0.72", "Hf 2.80 -1.57 -0.98", "Hf -2.80 2.10 -0.98", "F 1.49 -3.29 -1.08", "F -4.12 0.39 -1.08", "F 2.15 4.07 -1.09", "O 3.69 0.29 -1.21", "O -2.58 -3.39 -1.21", "O -1.92 3.96 -1.21", "O -1.66 0.37 -1.43", "O 1.05 -0.79 -1.71", "O 0.15 3.21 -2.42", "O -3.30 -1.43 -2.73", "O 2.96 2.24 -2.73", "O -2.52 2.19 -3.08", "O 3.09 -1.49 -3.08", "O -0.92 -1.66 -3.54", "Hf -2.02 0.13 -3.55", "Hf 1.03 -1.03 -3.77", "O -0.07 0.76 -3.78", "Hf 1.22 2.31 -3.97"]}, "run_times": ["r²SCAN relaxation in VASP (132 atoms): 1,731 s on 32 vCPUs (AMD EPYC).", "single points of a free atom or molecule in VASP, in several spin states (r²SCAN) (1 atoms): 35 s on 16 vCPUs (AMD EPYC).", "a leg of a r²SCAN trajectory in VASP, 2 runs (133 atoms): 1,356 to 7,279 s each on 32 vCPUs (AMD EPYC).", "r²SCAN relaxation in VASP, after an impact (132 atoms): 2,464 s on 32 vCPUs (AMD EPYC).", "single points in VASP (r²SCAN, r²SCAN+rVV10, PBEsol, RPBE), 3 runs (132 to 133 atoms): 375 to 481 s each on 32 vCPUs (AMD EPYC, Intel Xeon).", "single points of a free atom or molecule in VASP, in several spin states (r²SCAN, r²SCAN+rVV10, PBEsol, RPBE) (1 atoms): 72 s on 16 vCPUs (AMD EPYC).", "r²SCAN single point in VASP, with Bader's charges by critic2 (132 atoms): 262 s on 32 vCPUs (AMD EPYC).", "single point in VASP (r²SCAN), 2 runs (132 to 133 atoms): 633 to 749 s each on 32 vCPUs (AMD EPYC, Intel Xeon)."]}